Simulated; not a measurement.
{"material": "Pm-3n V₃Ge(100) on Fd-3m MgIn₂S₄(100)", "family": "metals on semiconductors and insulators", "design": {"substrate": "MgIn2S4", "film": "V3Ge", "fit": 1}, "method": "One abrupt interface between two stoichiometric slabs in vacuum, at 0 K, with the film strained to the substrate. Indices are on the axes of each space group's standard setting. Each crystal was relaxed beforehand in r²SCAN+rVV10 in VASP. The learned potential PET-MAD ranked its faces and endings, and with D3 chose the arrangement, and but for magnetic metals and some other magnets set the film's thinning and inner displacements and each slab's far face, which DFT holds as they are. r²SCAN+rVV10 in our DFT code (PAW, 480 eV, dipole correction) relaxed up to 6 Å on each side of the interface, and the same atoms of each slab alone, for up to three pairs of endings. The values are those of the pair with the highest work of separation less the cost of its two cuts, which is the potential's less what the bare slabs gain in DFT. Band edges are those of the unstrained bulk crystals in HSE06, plus any spin–orbit shift from r²SCAN in VASP, lined up by the atoms' potentials in each slab's middle, and followed to the interface along any field there.", "check_against_measurements": {"summary": "The barriers were compared with published measurements on 249 pairs, whatever face was measured and with a pair's two barriers related by its measured gap, and were 0.45 eV off for electrons and 0.53 for holes (root mean square), with the largest misses on wide gaps. Their differences between two substrates under one metal beat predicting none, though for electrons only narrowly without the gaps of over 5 eV, but those between two metals on one substrate didn't: they were 0.44 eV off against 0.38, though 70% of those measured at 0.2 eV or more had the right sign. The works were compared with those of 62 pairs, mostly from liquid drops on ceramics or glass and then raised by 28% (the median by which the solid metals' calculated surface energies exceed their liquids' measured surface tensions), and were 0.76 J/m² too high on average, most of all on nitrides, SiC and diamond, and their differences were worse than predicting none (1.04 against 0.54 J/m²). The dipole is unchecked. Where two metals' barriers were calculated to differ by 0.65 eV or more, the measured difference was typically a third of that, so a ranking of metals is the calculation's, and may not hold in real contacts. The 25 electron barriers that were calculated at 0.6 eV or less, with 1.5 eV or more for holes, were 0.5 eV too low on average. About a fifth of the library was added after this comparison: most of its magnets, ordered alloys and semimetals, every crystal of over 24 atoms, and those with Pr, Nd or a noble gas. Eleven electron barriers with those metals, seven of them Cr's, were then 0.77 eV off, or 0.43 without Cr on BN, which was 2.2 eV too low. Three more were stopped unfinished.", "properties": {"electron barrier": {"bar": "missed, with an error in a change of substrate of 0.63 eV, against a bar of 0.40 and 1.31 for predicting no change", "least_change_taken_as_resolved": "0.65 eV"}, "hole barrier": {"bar": "missed, with an error in a change of substrate of 0.80 eV, against a bar of 0.40 and 1.71 for predicting no change", "least_change_taken_as_resolved": "0.8 eV"}}, "failed": {"a barrier's change between two metals on one substrate": "an error of 0.44 eV, against a bar of 0.40 and 0.38 for predicting no change", "work of separation": "an error in a change of 1.04 J/m², against a bar of 0.45 and 0.54 for predicting no change"}}, "known_limit": "Against measurements of liquid metals on crystals with a gap, this method's works of separation did worse than predicting no change. They are those of ideal, clean faces, and can be many times the measured ones, above all on diamond, SiC and nitrides. Our DFT code often warns that a k-mesh, which is shifted off Γ, lacks the crystal's symmetry. For 107 bulk crystals with that warning, the HSE06 gaps were within 0.1 eV of VASP's. Its effect on the slabs is untested.", "warnings": ["V₃Ge is taken to have no magnetic order, and so has no spin here, whether or not r²SCAN would give it a moment.", "Nothing tests how far the two crystals would react in time, or whether this interface could be grown. Other faces, endings or oxygen contents can give very different values."], "caution": "Some of these results are doubtful; see the notes after them.", "substrate": {"formula": "MgIn2S4", "space_group": "Fd-3m", "lattice_lengths_A": [10.764, 10.764, 10.764], "face": "(100)", "cells_in_the_ending": 1, "outer_planes_before_relaxing": "InS₂, Mg at 1.4 Å, In₂S₄ at 2.8 Å (the cut goes through a plane of In₂S₄, and leaves it partly filled, with InS₂)", "on_the_relaxed_bare_face": "each element's outermost atom lies at a depth of 0.0 Å for S, 0.8 Å for In and 2.1 Å for Mg", "hse06_gap_eV": 2.73, "r2scan_rvv10_gap_without_spin_orbit_coupling_eV": 2.16, "spin_orbit_coupling_included": true, "bare_ionisation_energy_eV": 7.52, "bare_electron_affinity_eV": 4.79}, "film": {"formula": "V3Ge", "space_group": "Pm-3n", "lattice_lengths_A": [4.73, 4.73, 4.73], "face": "(100)", "cells_in_the_ending": 1, "outer_planes_before_relaxing": "V, V₂Ge at 1.2 Å, V at 2.4 Å", "on_the_relaxed_bare_face": "each element's outermost atom lies at a depth of 0.0 Å for V and 1.0 Å for Ge", "note": "The lattice lengths are the unstrained crystal's, and the bare levels the strained film's.", "bare_work_function_eV": 3.77}, "fit": "5 cells of V₃Ge(100) on 2 of MgIn₂S₄(100), with [02-1] along [001], in 115.9 Å² and 198 atoms; the film is strained by +1.8% and +1.8% in the plane and −1.2% along its normal", "values": {"electron_barrier_eV": 0.31, "hole_barrier_eV": 2.42, "work_of_separation_J_per_m2": 2.59, "shortest_distance_across_A": 2.29, "interface_dipole_eV": -1.32}, "standard_errors": {}, "definitions": {"electron_barrier_eV": "The substrate's conduction edge less the Fermi level.", "hole_barrier_eV": "The Fermi level less the substrate's valence edge.", "work_of_separation_J_per_m2": "The energy to part the interface into two relaxed slabs, with the film still strained.", "shortest_distance_across_A": "The shortest distance between an atom of the substrate and one of the film.", "interface_dipole_eV": "How far joining raises the film's levels against the substrate's, from where a common vacuum level puts them."}, "search": ["the learned potential PET-MAD, with D3's dispersion, relaxed 64 placings of 2 pairs of endings, and has a work of separation of 2.59 J/m² for this one", "MgIn₂S₄ ends, before relaxing and in one cell of its face, in InS₂, Mg at 1.4 Å, In₂S₄ at 2.8 Å (the cut goes through a plane of In₂S₄, and leaves it partly filled, with InS₂)", "V₃Ge ends, before relaxing and in one cell of its face, in V, V₂Ge at 1.2 Å, V at 2.4 Å"], "other_endings": ["in the same DFT with V₃Ge ending in V₂Ge, V at 1.2 Å, V₂Ge at 2.4 Å, which ranks 0.58 J/m² behind: electron barrier 0.83 eV, hole barrier 1.90 eV, dipole −1.36 eV and work of separation 1.99 J/m², with a bare work function of 4.27 eV for V₃Ge and V–S nearest across (its joined cell's furthest atom, of In, moved 2.04 Å; less sure, for a rearranged joined cell and the start of a reaction or of mixing)"], "bonding": "shortest distance across 2.29 Å (V–S, the film's atom first); contacts within 1.17 times their covalent radii and 0.7 Å of both atoms' shortest: V–S 15.5 per nm² at 2.29–2.73 Å, Ge–S 0.9 per nm² at 2.47 Å, V–In 7.8 per nm² at 2.70–3.05 Å, Ge–In 0.9 per nm² at 2.97 Å", "structure": {"cell_A": [[7.612, 7.612, 0.0], [-7.612, 7.612, 0.0], [0.0, 0.0, 44.8]], "symbols": "S In S Mg S S In In S S Mg S S In In S S Mg S S In In S S Mg S S In In S S Mg S S In In S S Mg S S In In S S Mg S In S S In S Mg S S In In S S Mg S S In In S S Mg S S In In S S Mg S S In In S S Mg S S In In S S Mg S S In In S S Mg S In S V V Ge V V V Ge V V V Ge V V V Ge V V V Ge V V V Ge V V V Ge V V V Ge V V V Ge V V V Ge V V V Ge V V V Ge V V V Ge V V V Ge V V V Ge V V V Ge V V V Ge V V V Ge V V V Ge V V V Ge V V V Ge V V V Ge V V V Ge V V V Ge V V V Ge V", "substrate_atoms": 98, "positions_from_the_learned_potential_A": [[-1.97, 8.13, 7.26], [-3.77, 9.38, 8.03], [2.02, 3.24, 7.71], [-1.04, 7.67, 9.4], [3.93, 5.58, 10.15], [-3.71, 9.56, 10.57], [1.96, 3.84, 10.15], [-1.96, 11.49, 10.77], [-0.1, 9.7, 10.51], [-0.02, 13.24, 10.41], [-3.77, 7.39, 11.81], [-1.71, 11.46, 13.24], [1.86, 3.84, 12.9], [0.11, 5.74, 13.09], [0.07, 1.94, 13.1], [-5.77, 7.64, 13.18], [-1.73, 7.59, 13.17], [3.81, 3.81, 14.45], [0.0, 1.8, 15.72], [0.0, 5.81, 15.72], [-1.9, 7.61, 15.79], [-5.71, 7.61, 15.79], [3.81, 5.81, 15.87], [-3.81, 9.41, 15.87], [-0.0, 11.42, 17.14], [-5.61, 7.61, 18.41], [-2.01, 7.61, 18.41], [-3.81, 9.51, 18.49], [3.81, 5.71, 18.49], [-2.01, 11.42, 18.56], [2.01, 3.81, 18.56], [0.0, 0.0, 19.83], [3.78, 5.48, 21.09], [-3.79, 9.6, 21.1], [1.88, 3.64, 21.11], [-1.84, 11.37, 21.14], [-0.04, 9.55, 21.39], [-0.0, 13.26, 21.18], [3.83, 7.53, 22.36], [-1.71, 11.51, 23.73], [2.28, 3.73, 24.25], [0.42, 5.43, 23.9], [0.54, 2.14, 25.6], [1.73, 7.56, 23.53], [-2.39, 7.11, 23.98], [4.21, 5.02, 25.04], [0.25, 6.13, 26.41], [2.49, 8.33, 25.77], [-2.29, 9.83, 26.37], [5.64, 8.13, 7.26], [3.84, 9.38, 8.03], [2.02, 10.85, 7.71], [6.57, 7.67, 9.4], [-3.68, 5.58, 10.15], [3.9, 9.56, 10.57], [1.96, 11.46, 10.15], [-1.96, 3.88, 10.77], [-0.1, 2.09, 10.51], [-0.02, 5.63, 10.41], [3.84, 7.39, 11.81], [-1.71, 3.85, 13.24], [1.86, 11.46, 12.9], [0.11, 13.35, 13.09], [0.07, 9.55, 13.1], [1.84, 7.64, 13.18], [5.88, 7.59, 13.17], [-3.81, 3.81, 14.45], [0.0, 9.41, 15.72], [0.0, 13.42, 15.72], [5.71, 7.61, 15.79], [1.9, 7.61, 15.79], [-3.81, 5.81, 15.87], [3.81, 9.41, 15.87], [-0.0, 3.81, 17.14], [2.01, 7.61, 18.41], [5.61, 7.61, 18.41], [3.81, 9.51, 18.49], [-3.81, 5.71, 18.49], [-2.01, 3.81, 18.56], [2.01, 11.42, 18.56], [0.0, 7.61, 19.83], [-3.77, 5.45, 21.22], [3.86, 9.63, 21.15], [1.82, 11.33, 21.19], [-1.72, 3.58, 21.02], [0.05, 1.89, 21.46], [-0.01, 5.48, 21.36], [-4.13, 7.62, 22.39], [-1.35, 3.65, 24.54], [1.84, 11.62, 23.77], [-0.12, 13.52, 23.71], [0.06, 9.67, 24.33], [-5.99, 7.77, 24.12], [5.14, 7.3, 24.38], [-3.43, 4.84, 23.82], [-0.53, 13.92, 26.4], [-3.97, 7.65, 25.81], [-3.9, 4.83, 26.38], [0.3, 2.52, 37.47], [7.06, 7.58, 37.47], [-5.46, 8.09, 37.54], [-4.69, 10.38, 36.53], [-6.61, 8.48, 35.23], [-4.29, 7.7, 35.24], [0.64, 3.52, 35.16], [-4.69, 10.37, 34.09], [0.25, 2.37, 32.91], [7.11, 7.72, 32.91], [-5.45, 8.09, 32.91], [-4.71, 10.39, 31.75], [-6.62, 8.51, 30.62], [-4.33, 7.72, 30.58], [0.63, 3.55, 30.59], [-4.7, 10.45, 29.28], [0.27, 2.47, 28.26], [7.11, 7.75, 28.28], [-5.53, 8.13, 28.32], [-4.56, 10.37, 27.06], [-2.75, 8.61, 37.47], [-3.6, 6.06, 37.47], [-0.89, 6.57, 37.54], [-0.12, 8.85, 36.53], [-2.04, 6.95, 35.23], [0.27, 6.18, 35.24], [-2.41, 9.61, 35.16], [-0.12, 8.85, 34.09], [-2.79, 8.46, 32.91], [-3.54, 6.2, 32.91], [-0.88, 6.57, 32.91], [-0.12, 8.85, 31.76], [-2.1, 6.98, 30.71], [0.26, 6.19, 30.58], [-2.42, 9.61, 30.62], [-0.13, 8.84, 29.32], [-2.9, 8.51, 28.31], [-3.63, 6.21, 28.32], [-1.13, 6.65, 28.47], [-0.27, 8.76, 27.02], [-1.23, 13.18, 37.47], [-2.08, 10.62, 37.47], [0.63, 11.14, 37.54], [1.4, 13.42, 36.53], [-0.52, 11.52, 35.23], [1.8, 10.75, 35.24], [-0.89, 14.18, 35.16], [1.4, 13.42, 34.09], [-1.27, 13.02, 32.91], [-2.02, 10.77, 32.91], [0.64, 11.13, 32.91], [1.4, 13.42, 31.78], [-0.51, 11.52, 30.61], [1.8, 10.73, 30.6], [-0.89, 14.2, 30.61], [1.41, 13.38, 29.36], [-1.24, 13.0, 28.38], [-2.03, 10.81, 28.4], [0.64, 11.06, 28.24], [1.56, 13.31, 27.17], [3.34, 11.65, 37.47], [2.49, 9.1, 37.47], [5.2, 9.62, 37.54], [-1.65, 4.29, 36.53], [4.05, 10.0, 35.23], [-1.25, 1.61, 35.24], [-3.93, 5.05, 35.16], [-1.65, 4.28, 34.09], [3.3, 11.5, 32.91], [2.55, 9.25, 32.91], [5.21, 9.61, 32.91], [-1.64, 4.28, 31.75], [4.07, 9.97, 30.55], [-1.26, 1.62, 30.54], [-3.92, 5.04, 30.62], [-1.64, 4.27, 29.3], [3.29, 11.43, 28.39], [2.56, 9.15, 28.28], [5.24, 9.63, 28.16], [-1.58, 4.42, 26.99], [1.82, 7.09, 37.47], [0.97, 4.53, 37.47], [3.68, 5.05, 37.54], [4.44, 7.33, 36.53], [2.52, 5.43, 35.23], [-2.77, 12.27, 35.24], [2.16, 8.09, 35.16], [4.44, 7.33, 34.09], [1.78, 6.93, 32.91], [1.02, 4.68, 32.91], [3.69, 5.04, 32.91], [4.44, 7.33, 31.72], [2.54, 5.44, 30.51], [-2.8, 12.31, 30.54], [2.16, 8.08, 30.6], [4.45, 7.35, 29.26], [1.67, 6.97, 28.29], [0.97, 4.67, 28.25], [3.7, 5.13, 28.08], [4.94, 7.32, 26.88]], "relaxed_positions_A": [[-1.97, 8.13, 7.26], [-3.77, 9.38, 8.03], [2.02, 3.24, 7.71], [-1.04, 7.67, 9.4], [3.93, 5.58, 10.15], [-3.71, 9.56, 10.57], [1.96, 3.84, 10.15], [-1.96, 11.49, 10.77], [-0.1, 9.7, 10.51], [-0.02, 13.24, 10.41], [-3.77, 7.39, 11.81], [-1.71, 11.46, 13.24], [1.86, 3.84, 12.9], [0.11, 5.74, 13.09], [0.07, 1.94, 13.1], [-5.77, 7.64, 13.18], [-1.73, 7.59, 13.17], [3.81, 3.81, 14.45], [0.0, 1.8, 15.72], [0.0, 5.81, 15.72], [-1.9, 7.61, 15.79], [-5.71, 7.61, 15.79], [3.81, 5.81, 15.87], [-3.81, 9.41, 15.87], [0.0, 11.42, 17.14], [-5.61, 7.61, 18.41], [-2.01, 7.61, 18.41], [-3.81, 9.51, 18.49], [3.81, 5.71, 18.49], [-2.01, 11.42, 18.56], [2.01, 3.81, 18.56], [0.0, 0.0, 19.83], [3.8, 5.52, 21.07], [-3.79, 9.61, 21.08], [1.9, 3.69, 21.24], [-1.84, 11.37, 21.16], [-0.04, 9.59, 21.28], [-0.01, 13.27, 21.19], [3.75, 7.54, 22.4], [-1.71, 11.48, 23.74], [2.14, 3.99, 23.98], [0.11, 5.67, 23.84], [0.7, 2.4, 25.55], [1.63, 7.72, 23.52], [-2.3, 7.08, 23.98], [4.15, 4.93, 25.05], [0.26, 6.16, 26.43], [2.59, 8.23, 25.79], [-2.26, 9.69, 26.42], [5.64, 8.13, 7.26], [3.84, 9.38, 8.03], [2.02, 10.85, 7.71], [6.57, 7.67, 9.4], [-3.68, 5.58, 10.15], [3.9, 9.56, 10.57], [1.96, 11.46, 10.15], [-1.96, 3.88, 10.77], [-0.1, 2.09, 10.51], [-0.02, 5.63, 10.41], [3.84, 7.39, 11.81], [-1.71, 3.85, 13.24], [1.86, 11.46, 12.9], [0.11, 13.35, 13.09], [0.07, 9.55, 13.1], [1.84, 7.64, 13.18], [5.88, 7.59, 13.17], [-3.81, 3.81, 14.45], [0.0, 9.41, 15.72], [0.0, 13.42, 15.72], [5.71, 7.61, 15.79], [1.9, 7.61, 15.79], [-3.81, 5.81, 15.87], [3.81, 9.41, 15.87], [0.0, 3.81, 17.14], [2.01, 7.61, 18.41], [5.61, 7.61, 18.41], [3.81, 9.51, 18.49], [-3.81, 5.71, 18.49], [-2.01, 3.81, 18.56], [2.01, 11.42, 18.56], [0.0, 7.61, 19.83], [-3.78, 5.47, 21.21], [3.86, 9.62, 21.13], [1.82, 11.33, 21.19], [-1.73, 3.59, 21.06], [0.07, 1.9, 21.4], [-0.04, 5.51, 21.28], [-4.06, 7.64, 22.41], [-1.38, 3.59, 24.39], [1.84, 11.65, 23.77], [-0.12, 13.58, 23.73], [0.11, 9.79, 24.49], [-5.87, 7.83, 24.13], [5.05, 7.25, 24.42], [-3.44, 4.83, 23.88], [-0.46, 13.98, 26.4], [-3.94, 7.63, 25.88], [-3.85, 4.84, 26.4], [0.31, 2.48, 37.51], [7.07, 7.54, 37.51], [-5.45, 8.05, 37.58], [-4.68, 10.34, 36.57], [-6.6, 8.44, 35.28], [-4.28, 7.66, 35.29], [0.65, 3.48, 35.21], [-4.68, 10.33, 34.14], [0.26, 2.33, 32.95], [7.12, 7.68, 32.96], [-5.44, 8.05, 32.96], [-4.69, 10.34, 31.79], [-6.61, 8.46, 30.65], [-4.33, 7.67, 30.62], [0.63, 3.5, 30.61], [-4.68, 10.38, 29.33], [0.34, 2.41, 28.26], [7.13, 7.72, 28.34], [-5.51, 8.03, 28.37], [-4.53, 10.3, 27.22], [-2.74, 8.57, 37.51], [-3.59, 6.01, 37.51], [-0.88, 6.53, 37.58], [-0.12, 8.81, 36.57], [-2.03, 6.91, 35.28], [0.28, 6.14, 35.29], [-2.4, 9.57, 35.21], [-0.11, 8.81, 34.14], [-2.78, 8.41, 32.95], [-3.53, 6.16, 32.96], [-0.87, 6.53, 32.96], [-0.11, 8.81, 31.81], [-2.06, 6.91, 30.71], [0.27, 6.15, 30.58], [-2.4, 9.57, 30.68], [-0.14, 8.81, 29.38], [-2.86, 8.45, 28.37], [-3.61, 6.16, 28.35], [-1.1, 6.6, 28.45], [-0.17, 8.76, 27.09], [-1.22, 13.14, 37.51], [-2.07, 10.58, 37.51], [0.64, 11.1, 37.58], [1.41, 13.38, 36.57], [-0.51, 11.48, 35.28], [1.8, 10.71, 35.29], [-0.88, 14.14, 35.21], [1.41, 13.38, 34.14], [-1.26, 12.98, 32.95], [-2.01, 10.73, 32.96], [0.65, 11.09, 32.96], [1.41, 13.38, 31.82], [-0.48, 11.47, 30.62], [1.79, 10.7, 30.62], [-0.88, 14.15, 30.65], [1.4, 13.32, 29.37], [-1.2, 12.99, 28.36], [-1.99, 10.75, 28.44], [0.66, 11.04, 28.28], [1.58, 13.23, 27.14], [3.35, 11.61, 37.51], [2.5, 9.06, 37.51], [5.21, 9.58, 37.58], [-1.64, 4.25, 36.57], [4.05, 9.96, 35.28], [-1.24, 1.57, 35.29], [-3.92, 5.0, 35.21], [-1.64, 4.24, 34.14], [3.31, 11.46, 32.95], [2.56, 9.2, 32.96], [5.22, 9.57, 32.96], [-1.65, 4.24, 31.78], [4.09, 9.93, 30.58], [-1.27, 1.58, 30.6], [-3.93, 5.0, 30.65], [-1.64, 4.24, 29.31], [3.33, 11.36, 28.39], [2.52, 9.13, 28.34], [5.26, 9.55, 28.22], [-1.55, 4.28, 27.02], [1.83, 7.05, 37.51], [0.98, 4.49, 37.51], [3.68, 5.01, 37.58], [4.45, 7.29, 36.57], [2.53, 5.39, 35.28], [-2.76, 12.23, 35.29], [2.17, 8.05, 35.21], [4.45, 7.29, 34.14], [1.79, 6.89, 32.95], [1.03, 4.64, 32.96], [3.69, 5.0, 32.96], [4.46, 7.29, 31.77], [2.55, 5.41, 30.58], [-2.78, 12.26, 30.59], [2.17, 8.04, 30.64], [4.44, 7.3, 29.32], [1.75, 6.94, 28.28], [0.96, 4.66, 28.27], [3.75, 5.09, 28.14], [5.02, 7.23, 26.88]], "largest_force_eV_per_A": 0.049}, "notes_on_the_results": {"warnings": ["MgIn₂S₄'s bare levels, and so the dipole, are those of its partly filled plane, and may be far from a real surface's. So may the line-up, where the crystals hardly bond.", "The joined cell has rearranged, moving an atom of S in MgIn₂S₄ by 3.1 Å, and another search could end elsewhere.", "The crystals have begun to react or mix, and the values include that. These atoms have lost at least half of their shortest bonds to their own crystal, and are bonded to the other: 1 S of MgIn₂S₄ (from In to V)."]}, "run_times": ["structure search with the learned potential PET-MAD and D3 (198 atoms): 520 s on 16 vCPUs (Intel Xeon).", "r²SCAN+rVV10 potentials and edges of a bulk crystal in our DFT code (14 atoms): 9 s on 16 vCPUs (AMD EPYC).", "HSE06 band edges of a bulk crystal in our DFT code (14 atoms): 21 s on 16 vCPUs (Intel Xeon).", "r²SCAN+rVV10 relaxation of a slab in our DFT code, 6 runs (98 to 198 atoms): 108 to 1,455 s each on 16 vCPUs (AMD EPYC, Intel Xeon).", "r²SCAN+rVV10 single point of a slab in our DFT code, 2 runs (198 atoms): 696 to 782 s each on 60 vCPUs (Intel Xeon).", "r²SCAN+rVV10 single point of a slab in our DFT code, 3 runs (98 to 100 atoms): 195 to 256 s each on 16 vCPUs (Intel Xeon)."]}